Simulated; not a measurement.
{"formula": "AgScSi2O6", "space_group": "C2/c", "property": "phonon spectrum", "method": {"name": "harmonic phonons by finite displacements in r²SCAN", "program": "The DFT code for the forces and phonopy 4.13 for the interpolation, with our own scripts for the force constants and sums", "known_error": "In our tests of r²SCAN on insulators without moments, the highest optical frequency at Γ, without any longitudinal shift, was typically 1.3% from the measured one (91 crystals) and the entropy at 298 K 1.2% (62), with nine in ten within about 6 and 4%, but one soft polar mode was 30% too low."}, "notes": ["The force constants are from frozen waves at 6 distinct wavevectors, on a superlattice that is at least 10 Å across.", "The LO–TO splitting is from Born charges and ε∞ found by perturbation theory with r²SCAN.", "The optical frequencies at Γ are without the shift of the longitudinal modes.", "The sums over the modes are given whether or not the crystal survives to each temperature, and leave out anharmonicity and thermal expansion.", "An instability between the calculated wavevectors could be missed, as could a weak one to a uniform strain.", "The Debye temperature is that of a Debye spectrum with the same mean frequency, and can lie far from the usual one, which rests on the sound waves.", "The dispersion's lines are in the reciprocal axes of the conventional cell, and run from Γ up to the wave that doubles the primitive cell. A point with * is interpolated, which is least sure for the lowest branches, and can make a real mode imaginary. At ζ = 0 the longitudinal modes have their shift for that direction.", "Wavevectors q are in the reciprocal axes of the conventional cell.", "The remaining notes are on the crystal's structure and ground state.", "r²SCAN puts Cu's and Ag's filled d levels too high, so such a compound's gap is typically 0.8 to 1.5 eV too narrow, and can close."], "values": {"has_imaginary_modes": false, "highest_frequency_cm-1": 1114, "optical_frequencies_at_gamma_cm-1": [45, 61, 84, 103, 119, 120, 125, 128, 141, 172, 179, 179, 207, 211, 248, 251, 259, 266, 276, 288, 307, 318, 321, 333, 350, 353, 359, 360, 371, 379, 381, 436, 450, 456, 474, 483, 513, 534, 539, 541, 544, 624, 650, 720, 734, 860, 863, 887, 948, 951, 955, 966, 988, 996, 996, 1022, 1029], "highest_longitudinal_frequency_at_gamma_cm-1": 1114, "frequencies_at_zone_boundary_cm-1": {"q = (1/2, 1/2, 0)": [41, 52, 68, 84, 87, 97, 100, 115, 116, 127, 130, 154, 158, 190, 198, 201, 211, 248, 260, 278, 281, 284, 296, 302, 308, 322, 340, 349, 362, 366, 371, 378, 380, 380, 426, 449, 455, 466, 502, 509, 519, 537, 539, 569, 635, 659, 725, 731, 856, 866, 933, 939, 951, 953, 962, 975, 1009, 1023, 1032, 1100], "q = (1/2, 1/2, 1/2)": [43, 50, 82, 88, 98, 99, 101, 122, 123, 156, 164, 176, 196, 199, 221, 224, 242, 255, 264, 278, 283, 288, 297, 298, 302, 311, 333, 334, 344, 352, 357, 366, 406, 416, 429, 432, 462, 467, 481, 493, 545, 545, 556, 569, 654, 656, 679, 680, 868, 874, 894, 910, 957, 969, 991, 1005, 1027, 1028, 1038, 1054], "q = (0, 0, 1/2)": [45, 45, 77, 77, 96, 96, 124, 124, 136, 136, 167, 167, 193, 193, 200, 200, 248, 248, 264, 264, 279, 279, 298, 298, 311, 311, 332, 332, 338, 338, 376, 376, 399, 399, 438, 438, 463, 463, 489, 489, 547, 547, 581, 581, 659, 659, 670, 670, 875, 875, 907, 907, 969, 969, 979, 979, 1023, 1023, 1049, 1049], "q = (1, 0, 0)": [47, 50, 79, 86, 86, 90, 100, 102, 134, 144, 144, 164, 168, 181, 189, 221, 244, 255, 261, 278, 290, 294, 302, 305, 312, 322, 343, 344, 345, 352, 364, 381, 394, 395, 430, 438, 448, 468, 478, 509, 513, 515, 533, 578, 652, 666, 727, 729, 862, 863, 896, 951, 953, 957, 974, 978, 988, 1021, 1048, 1111], "q = (1, 0, 1/2)": [53, 53, 92, 92, 97, 97, 132, 132, 145, 145, 177, 177, 198, 198, 226, 226, 249, 249, 279, 279, 283, 283, 311, 311, 313, 313, 326, 326, 343, 343, 369, 369, 414, 414, 426, 426, 460, 460, 494, 494, 537, 537, 552, 552, 642, 642, 693, 693, 873, 873, 895, 895, 961, 961, 1011, 1011, 1033, 1033, 1043, 1043]}, "dispersion_cm-1": {"(ζ, 0, 0)": {"ζ = 0": [0, 0, 0, 45, 66, 84, 103, 119, 120, 125, 128, 141, 172, 179, 179, 207, 212, 249, 251, 259, 266, 276, 307, 318, 321, 321, 333, 350, 353, 359, 371, 378, 381, 396, 436, 450, 456, 474, 483, 513, 534, 541, 544, 556, 641, 650, 720, 734, 860, 863, 948, 948, 955, 957, 966, 996, 996, 1022, 1029, 1073], "ζ = 1/2*": [47, 48, 57, 69, 86, 101, 101, 116, 119, 132, 132, 144, 165, 179, 201, 208, 215, 241, 260, 268, 276, 284, 301, 311, 321, 336, 337, 347, 349, 356, 370, 380, 384, 401, 421, 441, 460, 472, 480, 509, 526, 534, 540, 556, 650, 659, 723, 732, 857, 867, 923, 951, 953, 958, 963, 986, 993, 1021, 1041, 1093], "ζ = 1": [47, 50, 79, 86, 86, 90, 100, 102, 134, 144, 144, 164, 168, 181, 189, 221, 244, 255, 261, 278, 290, 294, 302, 305, 312, 322, 343, 344, 345, 352, 364, 381, 394, 395, 430, 438, 448, 468, 478, 509, 513, 515, 533, 578, 652, 666, 727, 729, 862, 863, 896, 951, 953, 957, 974, 978, 988, 1021, 1048, 1111]}, "(0, ζ, 0)": {"ζ = 0": [0, 0, 0, 45, 61, 84, 103, 119, 124, 125, 128, 141, 172, 179, 187, 207, 211, 248, 251, 262, 266, 276, 288, 307, 318, 322, 333, 350, 359, 360, 371, 379, 381, 397, 435, 450, 474, 475, 501, 513, 534, 539, 544, 580, 624, 650, 721, 734, 863, 870, 887, 948, 951, 955, 966, 988, 996, 1014, 1029, 1114], "ζ = 1/2*": [34, 50, 64, 86, 89, 93, 102, 109, 120, 144, 146, 147, 163, 181, 193, 195, 213, 251, 259, 263, 288, 292, 293, 301, 312, 315, 339, 346, 357, 361, 373, 376, 378, 397, 435, 452, 460, 461, 501, 507, 515, 528, 539, 581, 638, 659, 725, 731, 863, 866, 889, 951, 953, 961, 965, 982, 994, 1026, 1031, 1109], "ζ = 1": [47, 50, 79, 86, 86, 90, 100, 102, 134, 144, 144, 164, 168, 181, 189, 221, 244, 255, 261, 278, 290, 294, 302, 305, 312, 322, 343, 344, 345, 352, 364, 381, 394, 395, 430, 438, 448, 468, 478, 509, 513, 515, 533, 578, 652, 666, 727, 729, 862, 863, 896, 951, 953, 957, 974, 978, 988, 1021, 1048, 1111]}, "(0, 0, ζ)": {"ζ = 0": [0, 0, 0, 45, 62, 84, 103, 119, 120, 125, 128, 143, 172, 179, 179, 207, 216, 251, 255, 259, 266, 276, 294, 307, 318, 321, 333, 350, 353, 359, 364, 371, 380, 381, 450, 456, 474, 483, 513, 534, 538, 541, 544, 563, 624, 650, 720, 734, 860, 863, 894, 948, 955, 966, 983, 996, 996, 1022, 1029, 1060], "ζ = 1/4*": [36, 43, 59, 70, 94, 100, 102, 119, 125, 141, 149, 159, 183, 192, 192, 222, 229, 234, 237, 264, 275, 283, 287, 296, 304, 322, 328, 345, 347, 359, 363, 376, 387, 405, 413, 459, 472, 485, 499, 515, 530, 552, 553, 584, 623, 651, 701, 714, 864, 879, 887, 936, 963, 969, 979, 988, 1006, 1029, 1032, 1058], "ζ = 1/2": [45, 45, 77, 77, 96, 96, 124, 124, 136, 136, 167, 167, 193, 193, 200, 200, 248, 248, 264, 264, 279, 279, 298, 298, 311, 311, 332, 332, 338, 338, 376, 376, 399, 399, 438, 438, 463, 463, 489, 489, 547, 547, 581, 581, 659, 659, 670, 670, 875, 875, 907, 907, 969, 969, 979, 979, 1023, 1023, 1049, 1049]}}, "density_of_states": {"bin_width_cm-1": 100, "percent_of_modes": [9, 15, 15, 17, 10, 8, 4, 2, 5, 8, 7, 0]}, "mean_frequency_cm-1": 451, "mean_frequency_by_element_cm-1": {"Ag": 87, "Sc": 289, "Si": 578, "O": 496}, "debye_temperature_of_the_mean_frequency_K": 865, "widest_gap_cm-1": 122, "branch_groups": [{"branches": 44, "range_cm-1": [0, 589], "kinetic_energy_percent": {"O": 59, "Si": 14, "Ag": 14, "Sc": 13}}, {"branches": 4, "range_cm-1": [622, 734], "kinetic_energy_percent": {"Si": 57, "O": 42}}, {"branches": 12, "range_cm-1": [856, 1114], "kinetic_energy_percent": {"O": 71, "Si": 29}}], "zero_point_energy_meV_per_atom": 83.9, "vibrational_free_energy_meV_per_atom": {"50 K": 84, "100 K": 82, "200 K": 73, "298 K": 58, "600 K": -20, "1000 K": -177}, "vibrational_entropy_J_per_K_mol_atoms": {"50 K": 1.5, "100 K": 4.8, "200 K": 11.7, "298 K": 17.7, "600 K": 31.5, "1000 K": 43.2}, "isochoric_heat_capacity_J_per_K_mol_atoms": {"50 K": 2.8, "100 K": 6.9, "200 K": 13.2, "298 K": 17.0, "600 K": 22.0, "1000 K": 23.8}, "isochoric_specific_heat_at_298_K_J_per_g_K": 0.557, "mean_on_site_force_constant_N_per_m": {"Ag": 61, "Sc": 267, "Si": 703, "O": 315}, "rms_displacement_along_one_axis_at_298_K_Å": {"Ag": 0.122, "Sc": 0.068, "Si": 0.067, "O": 0.088}, "rms_displacement_along_one_axis_at_0_K_Å": {"Ag": 0.047, "Sc": 0.04, "Si": 0.041, "O": 0.057}, "rms_displacement_by_axis_at_298_K_Å": {"Ag": {"a": 0.161, "b": 0.096, "c": 0.12}, "Sc": {"a": 0.068, "b": 0.068, "c": 0.07}, "Si": {"a": 0.064, "b": 0.074, "c": 0.064}, "O": {"a": 0.083, "b": 0.094, "c": 0.087}}}, "structure": {"cell": {"a": 9.918, "b": 9.191, "c": 5.36, "beta": 106.77}, "sites": [["Ag", "4e", 0, 0.2037, 0.25], ["Sc", "4e", 0, 0.6081, 0.25], ["Si", "8f", 0.2095, 0.0848, 0.7636], ["O", "8f", 0.1195, 0.4293, 0.1404], ["O", "8f", 0.1447, 0.2454, 0.7072], ["O", "8f", 0.1505, 0.0075, 0.989]], "relaxed_in": "r²SCAN", "starting_structure": "a guess, made by putting other elements into another crystal's structure, and relaxing or resizing it with learned potentials"}, "ground_state": {"method": "r²SCAN", "program": "dft", "energy_above_hull_meV_per_atom": 6, "magnetic_order": "none"}, "notes_on_the_results": {"notes": ["The zone's boundary is listed only where a wave doubles the cell. The softest mode there has 88% of its kinetic energy on Ag, and moves the atoms mostly along a. Ag moves furthest."]}, "run_times": {"this_property": ["r²SCAN single point (20 atoms, 96 k-points): 18 s on 4 vCPUs (AMD EPYC).", "r²SCAN single point, 140 runs: from 10 s (20 atoms, 96 k-points) to 35 s (40 atoms, 48 k-points) on 16 vCPUs (AMD EPYC), summing to 50 min.", "r²SCAN DFPT permittivity and Born charges with their ground state (20 atoms, 45 k-points, further k-points of its own for the field's response): 25 s on 16 vCPUs (AMD EPYC).", "phonopy, phonon spectrum and thermal properties from given force constants (20 atoms): 7 s on 4 vCPUs (AMD EPYC).", "phonopy, phonon density of states from given force constants (20 atoms): 4 s on 4 vCPUs (AMD EPYC).", "phonopy, phonon dispersion from given force constants (20 atoms): 2 s on 4 vCPUs (AMD EPYC).", "Together these used 14 vCPU-hours."]}}